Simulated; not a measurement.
{"formula": "Sr2Zn2Sb2O", "space_group": "P6_3/mmc", "property": "effective masses", "method": {"name": "r²SCAN without spin–orbit coupling or phonons, as the bare bands' conductivity masses, averaged over each edge's carriers at 300 K", "program": "The DFT code and BoltzTraP2 26.3.1", "known_error": "In our tests against HSE06 with spin–orbit coupling, r²SCAN's mean masses were 8% off for the electrons of 12 semiconductors and 13% off for the holes of nine, which were mostly too light."}, "notes": ["A carrier's mass is the harmonic mean over directions.", "The distance to the next band is the least at one k-point, among the states within 0.1 eV of the edge.", "Spin–orbit coupling on its heavy atoms can change the masses markedly.", "The remaining notes are on the crystal's structure and ground state.", "The gap of an oxide of Zn, Cd, In or tetravalent Sn in r²SCAN is often half the real one.", "With spin–orbit coupling a gap in r²SCAN is usually too narrow, so it needn't be nearer the real one than the gap without."], "structure": {"cell": {"a": 4.458, "c": 19.675}, "sites": [["Sr", "2a", 0, 0, 0], ["Sr", "2b", 0, 0, 0.25], ["Zn", "4f", "1/3", "2/3", 0.1478], ["Sb", "4f", "1/3", "2/3", 0.6098], ["O", "2c", "1/3", "2/3", 0.25]], "relaxed_in": "r²SCAN", "starting_structure": "a guess, made by putting other elements into another crystal's structure, and relaxing or resizing it with learned potentials"}, "values": {"electron_mass_mₑ": 0.27, "electron_masses_by_direction_mₑ": {"in the ab plane": 0.21, "along c": 0.77}, "electron_density_of_states_mass_mₑ": 0.93, "effective_density_of_conduction_states_at_300_K_per_cm3": 2.3e+19, "conduction_bottom_at": "M", "distance_to_the_next_conduction_band_eV": 0.08, "hole_mass_mₑ": 0.32, "hole_masses_by_direction_mₑ": {"in the ab plane": 0.24, "along c": 1.2}, "hole_density_of_states_mass_mₑ": 0.62, "effective_density_of_valence_states_at_300_K_per_cm3": 1.2e+19, "valence_top_at": "Γ", "distance_to_the_next_valence_band_eV": 0.0}, "ground_state": {"method": "r²SCAN", "program": "dft", "energy_above_hull_meV_per_atom": 0, "magnetic_order": "none"}, "notes_on_the_results": {"notes": ["Two bands meet at the valence top."]}, "run_times": {"this_property": ["r²SCAN single point with band energies (14 atoms, 98 k-points, bands at 24 k-points): 15 s on 4 vCPUs (AMD EPYC).", "r²SCAN single point with band energies, 5 runs (14 atoms, 98 k-points): from 14 s (bands at 111 k-points) to 25 s (bands at 320 k-points) on 16 vCPUs (AMD EPYC), summing to 91 s.", "BoltzTraP2, band interpolation and Boltzmann transport (14 atoms, 6 bands, 306 irreducible k-points): 26 s on 4 vCPUs (AMD EPYC).", "Together these used 27 vCPU-minutes."]}}